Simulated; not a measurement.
{"series": "Tensile strength of grain boundaries of Cu (fcc) with F", "what_changes": "the boundary, and with it the coverage", "about": "These values are gathered from the members' own records, and the series may have further members that aren't given here. A pair of members is compared in the methods that have both. The methods disagree on it if two put it in opposite orders, each by more than any stated margin, and it's otherwise too close to tell if one is within that margin. Signs are counted likewise. A percentage is null where the mean size is within the margin. Agreement between methods doesn't show that they're right.", "quantities": [{"quantity": "the ideal tensile strength, in GPa", "methods_and_checks": ["Plane-wave PAW DFT in VASP 6.6.1 (our patched build, which its runs name), at 0 K, without vibrations or spin–orbit coupling. A periodic bicrystal is stretched along its boundaries' normal, with its width held at the bulk's and no shear strain, and its atoms are relaxed at each step. The strength is the highest normal stress on that path. r²SCAN, PBEsol and RPBE each have a path of their own, on their own lattice and with their own random shaking. The cell is too small for a crack or a dislocation to start locally, so this is an ideal strength, far above a real one. In our tests, other shaking and a finer k-mesh changed 15 strengths of six boundaries by a median 2%, but one by over 10% (Cu with Bi), and moved Cu's stresses before the peak by up to 9% of its strength, and Al's by about 5%. Merely rerunning an Ir boundary that rearranges changed its strength by up to 12%. Doubling the cell's narrow side lowered the strength of Mo's Σ5 (310) by 11%, and made the Σ3 (111) of Mo and W give way sooner too, but didn't change that of NiAl's Σ5 (310). A second code, our DFT code, with the unstretched cell's height and shear relaxed, gave seven r²SCAN strengths from 5% lower to 0.5% higher. This sort passed its lab check, of the sign of a guest's effect in metals, but with no margin. By the median of two or three boundaries, r²SCAN had the right sign for 36 of 37 pairs of guest and metal that mechanical tests find embrittled, and for 4 of 6 that they find strengthened. Three of those six changes are within 2% of zero, and it wrongly has Th weaken Ir by about 30%. Two more pairs had too few values. Most of the measurements are loose, and the strengths' sizes are unchecked."], "members": [{"member": "Σ5 (210)[001] symmetric tilt boundary, at 7.0 atoms per nm²", "note": "In r²SCAN, PBEsol and RPBE, the boundary with F had parted by its highest stress, with no bond left between the grains' own atoms, so that stress is what the guest's own bonds bear across the gap, and not what the intact boundary bore. In PBEsol, the boundary with F has a step that didn't converge, so its highest stress is less sure.", "r²SCAN": 18.2, "PBEsol": 17.8, "RPBE": 13.4}, {"member": "Σ5 (310)[001] symmetric tilt boundary, at 4.9 atoms per nm²", "note": "At its highest point in r²SCAN and PBEsol the fixed cell also bears a shear stress, of up to 6% of its strength, so grains that were free to slide might give another value. In RPBE, the boundary with F gave way in part before its highest stress, so that is a rearranged structure's, and may depend much on the steps and the shaking.", "r²SCAN": 12.9, "PBEsol": 13.5, "RPBE": 8.2}], "agreement": {"margin": 0.9, "all methods": {"on_each_member's_sign": {"agree": 2, "disagree": 0}, "on_each_pair's_order": {"agree": 1, "disagree": 0}}, "PBEsol against r²SCAN": {"on_each_member's_sign": {"agree": 2, "disagree": 0}, "on_each_pair's_order": {"agree": 1, "disagree": 0}, "mean_difference": 0.1, "mean_absolute_difference_as_percent_of_the_mean_size": 3.2, "mean_absolute_difference_in_changes_between_members_as_percent_of_their_mean_size": 18.9}, "RPBE against r²SCAN": {"on_each_member's_sign": {"agree": 2, "disagree": 0}, "on_each_pair's_order": {"agree": 1, "disagree": 0}, "mean_difference": -4.75, "mean_absolute_difference_as_percent_of_the_mean_size": 30.5, "mean_absolute_difference_in_changes_between_members_as_percent_of_their_mean_size": 1.9}}}, {"quantity": "its change from that of the clean boundary, in per cent", "methods_and_checks": ["Plane-wave PAW DFT in VASP 6.6.1 (our patched build, which its runs name), at 0 K, without vibrations or spin–orbit coupling. A periodic bicrystal is stretched along its boundaries' normal, with its width held at the bulk's and no shear strain, and its atoms are relaxed at each step. The strength is the highest normal stress on that path. r²SCAN, PBEsol and RPBE each have a path of their own, on their own lattice and with their own random shaking. The cell is too small for a crack or a dislocation to start locally, so this is an ideal strength, far above a real one. In our tests, other shaking and a finer k-mesh changed 15 strengths of six boundaries by a median 2%, but one by over 10% (Cu with Bi), and moved Cu's stresses before the peak by up to 9% of its strength, and Al's by about 5%. Merely rerunning an Ir boundary that rearranges changed its strength by up to 12%. Doubling the cell's narrow side lowered the strength of Mo's Σ5 (310) by 11%, and made the Σ3 (111) of Mo and W give way sooner too, but didn't change that of NiAl's Σ5 (310). A second code, our DFT code, with the unstretched cell's height and shear relaxed, gave seven r²SCAN strengths from 5% lower to 0.5% higher. This sort passed its lab check, of the sign of a guest's effect in metals, but with no margin. By the median of two or three boundaries, r²SCAN had the right sign for 36 of 37 pairs of guest and metal that mechanical tests find embrittled, and for 4 of 6 that they find strengthened. Three of those six changes are within 2% of zero, and it wrongly has Th weaken Ir by about 30%. Two more pairs had too few values. Most of the measurements are loose, and the strengths' sizes are unchecked."], "members": [{"member": "Σ5 (210)[001] symmetric tilt boundary, at 7.0 atoms per nm²", "note": "In r²SCAN, PBEsol and RPBE, the boundary with F had parted by its highest stress, with no bond left between the grains' own atoms, so that stress is what the guest's own bonds bear across the gap, and not what the intact boundary bore. In PBEsol, the boundary with F has a step that didn't converge, so its highest stress is less sure.", "r²SCAN": -6.6, "PBEsol": -16.6, "RPBE": -9.9}, {"member": "Σ5 (310)[001] symmetric tilt boundary, at 4.9 atoms per nm²", "note": "At its highest point in r²SCAN and PBEsol the fixed cell also bears a shear stress, of up to 6% of its strength, so grains that were free to slide might give another value. In RPBE, the boundary with F gave way in part before its highest stress, so that is a rearranged structure's, and may depend much on the steps and the shaking.", "r²SCAN": -26.4, "PBEsol": -27.1, "RPBE": -35.8}], "agreement": {"margin": 10.0, "all methods": {"on_each_member's_sign": {"agree": 1, "disagree": 0, "too_close_to_tell": 1}, "on_each_pair's_order": {"agree": 1, "disagree": 0}}, "PBEsol against r²SCAN": {"on_each_member's_sign": {"agree": 1, "disagree": 0, "too_close_to_tell": 1}, "on_each_pair's_order": {"agree": 1, "disagree": 0}, "mean_difference": -5.35, "mean_absolute_difference_as_percent_of_the_mean_size": 32.4, "mean_absolute_difference_in_changes_between_members_as_percent_of_their_mean_size": 47.0}, "RPBE against r²SCAN": {"on_each_member's_sign": {"agree": 1, "disagree": 0, "too_close_to_tell": 1}, "on_each_pair's_order": {"agree": 1, "disagree": 0}, "mean_difference": -6.35, "mean_absolute_difference_as_percent_of_the_mean_size": 38.5, "mean_absolute_difference_in_changes_between_members_as_percent_of_their_mean_size": 30.8}}}]}